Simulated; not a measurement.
{"formula": "Y5P4Se", "space_group": "C2/m", "property": "orbital make-up of the electronic states", "method": {"name": "r²SCAN, with Löwdin's projections of the states", "program": "our DFT code", "known_error": "In our tests on 61 crystals, our DFT code and VASP agreed within 0.05 eV on a centre and 1 point on a share nine times in ten, but another choice of orbitals often changes a share by 10 to 60% of itself, and typically moves a centre by 0.1 eV, or by 0.3 for an early metal's d and 0.7 for a metal's p."}, "notes": ["Our DFT code projects the states on free atoms' orbitals, made orthogonal by Löwdin's method, and our own script averages over energy, so counts and shares are approximate.", "A shell's centre is the mean energy of the middle 80% of its filled states, over all its element's atoms, and its marks are the means around their 10% and 90% points. Its count includes its share of the bonds, so a formally empty shell has one too.", "Energies are from the Fermi level, and states are counted down to −17 eV. A shell may have gaps between its marks, so its centre is a mean and needn't be a level. Weight in a distant band can pull a mark far out, and the centre too.", "Densities of states are of both spins, and are converged to about 5%, except beside narrow peaks and in dips. Those at the Fermi level are averaged over about 0.1 eV, so beside a steep edge they take in its tail.", "The rest of the states lies in shells that aren't named, such as most elements' outer s, or in no orbital, as between the atoms. Most metals' empty p shells aren't projected on, so their neighbours' counts and shares take in part of that weight.", "The d shell of Y is wide enough to take in part of the neighbours' states, so its weight in the filled states and at the Fermi level can be too high.", "These states are calculated without spin–orbit coupling, which would split Se 4p."], "structure": {"cell": {"a": 13.358, "b": 4.027, "c": 9.868, "beta": 119.52}, "sites": [["Y", "2a", 0, 0, 0], ["Y", "4i", 0.2039, 0, 0.8089], ["Y", "4i", 0.3945, 0, 0.6067], ["P", "4i", 0.2024, 0, 0.3001], ["P", "4i", 0.4018, 0, 0.103], ["Se", "2c", 0, 0, 0.5]], "relaxed_in": "r²SCAN", "starting_structure": "a guess, made by putting other elements into another crystal's structure, and relaxing or resizing it with learned potentials"}, "values": {"filled_shells": {"Y 4d": {"electrons_per_atom": 2.0, "centre_eV": null, "lower_mark_eV": null, "upper_mark_eV": -1.4}, "P 3p": {"electrons_per_atom": 4.0, "centre_eV": -2.97, "lower_mark_eV": -4.3, "upper_mark_eV": -2.0}, "Se 4p": {"electrons_per_atom": 4.7, "centre_eV": -4.52, "lower_mark_eV": -5.3, "upper_mark_eV": -3.0}}, "states_at_the_fermi_level_per_eV_per_atom": 0.18, "mean_states_per_eV_per_atom_in_ranges_from_the_fermi_level": {"−1.5 to 0 eV": 0.089, "−0.3 to 0 eV": 0.16, "0 to 0.3 eV": 0.22, "0 to 1.5 eV": 0.35}, "shares_at_the_fermi_level_percent": {"Y 4d": 80, "P 3p": 13, "Se 4p": 2, "the rest": 5}, "states_at_the_fermi_level_per_eV_per_atom_of_its_element": {"Y 4d": 0.29, "P 3p": 0.059, "Se 4p": 0.043}}, "ground_state": {"method": "r²SCAN", "program": "our DFT code", "energy_above_hull_meV_per_atom": 0, "magnetic_order": "none"}, "notes_on_the_results": {"notes": ["Part of Y 4d lies far down, among the s bands, which pull its lower mark down to −9.4 eV, and can pull its centre too, which comes out at −3.66 eV, so neither is given as a value.", "Within 1.5 eV of the Fermi level the density of states, per eV and atom and averaged over about 0.1 eV, is highest (0.54) at +1.45 eV. Within 1.5 eV of the Fermi level it is lowest (0.033) at −1.00 eV.", "The remaining notes are on the crystal's structure and ground state.", "An estimate puts this formula's other structure higher. It rests on a stored DFT result in our DFT code's r²SCAN+rVV10, shifted by a fit to the scale of our DFT code's r²SCAN. Only the shift depends on a structure that a learned potential relaxed."]}, "run_times": {"this_property": ["Our DFT code, r²SCAN single point with density of states (10 atoms, 10×10×10 k-mesh, 18×18×18 k-mesh for the density of states): 1.7 min on 16 vCPUs (AMD EPYC)."]}}